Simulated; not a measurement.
{"series": "Defects on a site of Te in zinc-blende CdTe, at the charge +1", "what_changes": "the guest", "about": "These values are gathered from the members' own records, and the series may have further members that aren't given here. A pair of members is compared in the methods that have both. The methods disagree on it if two put it in opposite orders, each by more than any stated margin, and it's otherwise too close to tell if one is within that margin. Signs are counted likewise. A percentage is null where the mean size is within the margin. Agreement between methods doesn't show that they're right.", "quantities": [{"quantity": "the relaxation volume with the Fermi level tied to the conduction band's edge, in Å³", "methods_and_checks": ["Plane-wave PAW DFT, from supercells' stresses, with each method on its own lattice. Against measurements, and as a share of their mean size, HSE06 missed the volumes of 12 dopants in Si, Ge, GaAs and diamond by 20% on average, the pressure shifts of 16 levels in Si, Ge, GaAs and InP by 19%, and the traceless dipoles of 6 defects in Si and diamond by 26%, with every clear sign right. Most of those levels' shifts are largely the band's own. No other host was checked, and so no oxide or nitride."], "members": [{"member": "Br on a site of Te", "HSE06": 20.0, "DD-r²SCAN": 18.2, "r²SCAN": 17.6}, {"member": "Cd on a site of Te", "HSE06": 36.0, "DD-r²SCAN": 31.4, "r²SCAN": 28.7}, {"member": "Cl on a site of Te", "note": "The stress and the energies under pressure disagree on this volume.", "HSE06": 14.1, "DD-r²SCAN": 11.8, "r²SCAN": 10.9}, {"member": "F on a site of Te", "HSE06": 20.4, "DD-r²SCAN": 18.3, "r²SCAN": 17.3}, {"member": "I on a site of Te", "HSE06": 28.6, "DD-r²SCAN": 27.6, "r²SCAN": 27.1}], "agreement": {"margin": 0.7, "all methods": {"on_each_member's_sign": {"agree": 5, "disagree": 0}, "on_each_pair's_order": {"agree": 9, "disagree": 0, "too_close_to_tell": 1}}, "DD-r²SCAN against HSE06": {"on_each_member's_sign": {"agree": 5, "disagree": 0}, "on_each_pair's_order": {"agree": 9, "disagree": 0, "too_close_to_tell": 1}, "mean_difference": -2.36, "mean_absolute_difference_as_percent_of_the_mean_size": 9.9, "mean_absolute_difference_in_changes_between_members_as_percent_of_their_mean_size": 14.7}, "r²SCAN against HSE06": {"on_each_member's_sign": {"agree": 5, "disagree": 0}, "on_each_pair's_order": {"agree": 9, "disagree": 0, "too_close_to_tell": 1}, "mean_difference": -3.5, "mean_absolute_difference_as_percent_of_the_mean_size": 14.7, "mean_absolute_difference_in_changes_between_members_as_percent_of_their_mean_size": 23.7}}}]}